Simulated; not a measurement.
{"formula": "CaCu4S3", "space_group": "Cmcm", "property": "effective masses", "method": {"name": "r²SCAN without spin–orbit coupling or phonons, as the bare bands' conductivity masses, averaged over each edge's carriers at 300 K", "program": "The DFT code and BoltzTraP2 26.3.1"}, "notes": ["A carrier's mass is the harmonic mean over directions.", "The distance to the next band is the least at one k-point, among the states within 0.1 eV of the edge.", "Coordinates of k are in the reciprocal axes of the conventional cell.", "The remaining notes are on the crystal's structure and ground state.", "r²SCAN puts Cu's and Ag's filled d levels too high, so such a compound's gap is typically 0.6 to 1.1 eV too narrow, and can close."], "caution": "Some of these results are doubtful; see the notes after them.", "values": {"electron_mass_mₑ": 0.32, "electron_masses_by_direction_mₑ": {"along c": 0.17, "along b": 0.5, "along a": 0.64}, "electron_density_of_states_mass_mₑ": 0.36, "effective_density_of_conduction_states_at_300_K_per_cm3": 5.4e+18, "conduction_bottom_at": "zone-boundary point k = (0, 1, 0)", "distance_to_the_next_conduction_band_eV": 1.24, "hole_mass_mₑ": 0.59, "hole_masses_by_direction_mₑ": {"along a": 0.23, "along c": 1.9, "along b": 3.2}, "hole_density_of_states_mass_mₑ": 1.0, "effective_density_of_valence_states_at_300_K_per_cm3": 2.7e+19, "valence_top_at": "Γ", "distance_to_the_next_valence_band_eV": 0.17}, "structure": {"cell": {"a": 3.815, "b": 13.619, "c": 10.069}, "sites": [["Ca", "4c", 0, 0.2479, 0.25], ["Cu", "8f", 0, 0.099, 0.5158], ["Cu", "8f", 0, 0.4955, 0.1271], ["S", "4c", 0, 0.9187, 0.25], ["S", "8f", 0, 0.3442, 0.5715]], "relaxed_in": "r²SCAN", "starting_structure": "a guess, made by putting other elements into another crystal's structure, and relaxing or resizing it with learned potentials"}, "ground_state": {"method": "r²SCAN", "program": "dft", "energy_above_hull_meV_per_atom": 82, "magnetic_order": "none"}, "notes_on_the_results": {"notes": ["The gap of these bands, 0.29 eV, is well under HSE06's with spin–orbit coupling, 1.04, so a light band's mass is probably too light."], "on_the_method": {"known_error": "These bands' gap is far from HSE06's, which our tests don't cover, and a light band's mass can then be off by a factor of two or more."}}, "run_times": {"this_property": ["r²SCAN single point with band energies, 6 runs (16 atoms, 96 k-points): from 12 s (bands at 48 k-points) to 38 s (bands at 320 k-points) on 16 vCPUs (AMD EPYC), summing to 2.3 min.", "BoltzTraP2, band interpolation and Boltzmann transport (16 atoms, 6 bands, 642 irreducible k-points): 15 s on 4 vCPUs (AMD EPYC).", "Together these used 38 vCPU-minutes."]}}